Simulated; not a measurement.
{"series": "On fluorinated monoclinic HfO₂(-111), with 18.3 F per nm², one Hf atom takes one py after another", "what_changes": "their number", "about": "These values are gathered from the members' own records, and the series may have further members that aren't given here. A pair of members is compared in the methods that have both. The methods disagree on it if two put it in opposite orders, each by more than any stated margin, and it's otherwise too close to tell if one is within that margin. Signs are counted likewise. A percentage is null where the mean size is within the margin. Agreement between methods doesn't show that they're right.", "quantities": [{"quantity": "the energy to take up the last ligand, in eV", "methods_and_checks": ["A model of a step in thermal atomic layer etching. Materials and reagents are varied systematically, so this pair needn't be a known or workable etch. Each value is the energy of its equation's right side less the left, so a large positive one is a very unfavourable step. What isn't in square brackets is a gas. Each gas is the one written molecule, though some would condense or form dimers, as those of Al and Ga do strongly. Plane-wave PAW DFT, with no zero-point terms. Learned potentials proposed the structures, r²SCAN+rVV10 converged them, and any other method is a single point on those. RPBE has no dispersion term, so can put a state that dispersion binds, as it does a large adsorbed molecule, far too high. This sort of step hasn't been checked against measurements on surfaces. With two or more ligands on the atom, one search alone can miss a far lower form. "], "members": [{"member": "1", "note": "[surface] + pyridine → [Hf with 1 py]. It starts from a rebuilt surface, 1.19 eV below the prepared one in r²SCAN+rVV10, in which the Hf atom has already come out onto the surface, 6.3 Å from its site, and has 6 F as neighbours. An O and an F have also traded sites 8 Å from that atom, which gives 0.2 eV of that gain. With 1 py, 1 of the surface's own O has changed site. That state's energy includes this, on which the methods can differ much. With 1 py, the Hf atom has moved 6.7 Å from its place in the rebuilt surface. py is pyridine. The whole face can rebuild to a lower form. Its own record lists a doubt.", "r²SCAN+rVV10": -2.1, "HSE06-D3(BJ)": -2.01, "rev-vdW-DF2": -1.72, "RPBE": -0.13, "ωB97M-V": -2.17}, {"member": "2", "note": "[Hf with 1 py] + pyridine → [Hf with 2 py]. It starts from a rebuilt surface, 1.19 eV below the prepared one in r²SCAN+rVV10, in which the Hf atom has already come out onto the surface, 6.3 Å from its site, and has 6 F as neighbours. An O and an F have also traded sites 8 Å from that atom, which gives 0.2 eV of that gain. With 1 py, 1 of the surface's own O has changed site. That state's energy includes this, on which the methods can differ much. With 1 py, the Hf atom has moved 6.7 Å from its place in the rebuilt surface. With 2 py, 1 of the surface's own O has changed site. That state's energy includes this, on which the methods can differ much. py is pyridine. The whole face can rebuild to a lower form. Its own record lists a doubt.", "r²SCAN+rVV10": -1.5, "HSE06-D3(BJ)": -1.52, "rev-vdW-DF2": -1.27, "RPBE": -0.27, "ωB97M-V": -1.43}], "agreement": {"margin": 0.03, "all methods but RPBE": {"on_each_member's_sign": {"agree": 2, "disagree": 0}, "on_each_pair's_order": {"agree": 1, "disagree": 0}}, "all methods": {"on_each_member's_sign": {"agree": 2, "disagree": 0}, "on_each_pair's_order": {"agree": 0, "disagree": 1}}, "HSE06-D3(BJ) against r²SCAN+rVV10": {"on_each_member's_sign": {"agree": 2, "disagree": 0}, "on_each_pair's_order": {"agree": 1, "disagree": 0}, "mean_difference": 0.035, "mean_absolute_difference_as_percent_of_the_mean_size": 3.1, "mean_absolute_difference_in_changes_between_members_as_percent_of_their_mean_size": 18.3}, "rev-vdW-DF2 against r²SCAN+rVV10": {"on_each_member's_sign": {"agree": 2, "disagree": 0}, "on_each_pair's_order": {"agree": 1, "disagree": 0}, "mean_difference": 0.305, "mean_absolute_difference_as_percent_of_the_mean_size": 16.9, "mean_absolute_difference_in_changes_between_members_as_percent_of_their_mean_size": 25.0}, "ωB97M-V against r²SCAN+rVV10": {"on_each_member's_sign": {"agree": 2, "disagree": 0}, "on_each_pair's_order": {"agree": 1, "disagree": 0}, "mean_difference": 0.0, "mean_absolute_difference_as_percent_of_the_mean_size": 3.9, "mean_absolute_difference_in_changes_between_members_as_percent_of_their_mean_size": 23.3}, "RPBE against r²SCAN+rVV10": {"on_each_member's_sign": {"agree": 2, "disagree": 0}, "on_each_pair's_order": {"agree": 0, "disagree": 1}, "mean_difference": 1.6, "mean_absolute_difference_as_percent_of_the_mean_size": 88.9, "mean_absolute_difference_in_changes_between_members_as_percent_of_their_mean_size": 123.3}}}, {"quantity": "the energy for the atom to leave with its ligands, in eV", "methods_and_checks": ["A model of a step in thermal atomic layer etching. Materials and reagents are varied systematically, so this pair needn't be a known or workable etch. Each value is the energy of its equation's right side less the left, so a large positive one is a very unfavourable step. What isn't in square brackets is a gas. Each gas is the one written molecule, though some would condense or form dimers, as those of Al and Ga do strongly. Plane-wave PAW DFT, with no zero-point terms. Learned potentials proposed the structures, r²SCAN+rVV10 converged them, and any other method is a single point on those. RPBE has no dispersion term, so can put a state that dispersion binds, as it does a large adsorbed molecule, far too high. This sort of step hasn't been checked against measurements on surfaces. With two or more ligands on the atom, one search alone can miss a far lower form. "], "members": [{"member": "1", "note": "[Hf with 1 py] → [vacancy] + HfF₄(py). It starts from a rebuilt surface, 1.19 eV below the prepared one in r²SCAN+rVV10, in which the Hf atom has already come out onto the surface, 6.3 Å from its site, and has 6 F as neighbours. An O and an F have also traded sites 8 Å from that atom, which gives 0.2 eV of that gain. With 1 py, 1 of the surface's own O has changed site. That state's energy includes this, on which the methods can differ much. With 1 py, the Hf atom has moved 6.7 Å from its place in the rebuilt surface. The whole face can rebuild to a lower form. Its own record lists a doubt.", "r²SCAN+rVV10": 3.68, "HSE06-D3(BJ)": 3.47, "rev-vdW-DF2": 2.85, "RPBE": 0.46, "ωB97M-V": 3.85}, {"member": "2", "note": "[Hf with 2 py] → [vacancy] + HfF₄(py)₂. It starts from a rebuilt surface, 1.19 eV below the prepared one in r²SCAN+rVV10, in which the Hf atom has already come out onto the surface, 6.3 Å from its site, and has 6 F as neighbours. An O and an F have also traded sites 8 Å from that atom, which gives 0.2 eV of that gain. With 2 py, 1 of the surface's own O has changed site. That state's energy includes this, on which the methods can differ much. The whole face can rebuild to a lower form. Its own record lists a doubt.", "r²SCAN+rVV10": 4.1, "HSE06-D3(BJ)": 4.0, "rev-vdW-DF2": 3.17, "RPBE": 0.25, "ωB97M-V": 4.18}], "agreement": {"margin": 0.03, "all methods but RPBE": {"on_each_member's_sign": {"agree": 2, "disagree": 0}, "on_each_pair's_order": {"agree": 1, "disagree": 0}}, "all methods": {"on_each_member's_sign": {"agree": 2, "disagree": 0}, "on_each_pair's_order": {"agree": 0, "disagree": 1}}, "HSE06-D3(BJ) against r²SCAN+rVV10": {"on_each_member's_sign": {"agree": 2, "disagree": 0}, "on_each_pair's_order": {"agree": 1, "disagree": 0}, "mean_difference": -0.155, "mean_absolute_difference_as_percent_of_the_mean_size": 4.0, "mean_absolute_difference_in_changes_between_members_as_percent_of_their_mean_size": 26.2}, "rev-vdW-DF2 against r²SCAN+rVV10": {"on_each_member's_sign": {"agree": 2, "disagree": 0}, "on_each_pair's_order": {"agree": 1, "disagree": 0}, "mean_difference": -0.88, "mean_absolute_difference_as_percent_of_the_mean_size": 22.6, "mean_absolute_difference_in_changes_between_members_as_percent_of_their_mean_size": 23.8}, "ωB97M-V against r²SCAN+rVV10": {"on_each_member's_sign": {"agree": 2, "disagree": 0}, "on_each_pair's_order": {"agree": 1, "disagree": 0}, "mean_difference": 0.125, "mean_absolute_difference_as_percent_of_the_mean_size": 3.2, "mean_absolute_difference_in_changes_between_members_as_percent_of_their_mean_size": 21.4}, "RPBE against r²SCAN+rVV10": {"on_each_member's_sign": {"agree": 2, "disagree": 0}, "on_each_pair's_order": {"agree": 0, "disagree": 1}, "mean_difference": -3.54, "mean_absolute_difference_as_percent_of_the_mean_size": 90.9, "mean_absolute_difference_in_changes_between_members_as_percent_of_their_mean_size": 150.0}}}, {"quantity": "the energy of the whole removal from this site, in eV", "methods_and_checks": ["A model of a step in thermal atomic layer etching. Materials and reagents are varied systematically, so this pair needn't be a known or workable etch. Each value is the energy of its equation's right side less the left, so a large positive one is a very unfavourable step. What isn't in square brackets is a gas. Each gas is the one written molecule, though some would condense or form dimers, as those of Al and Ga do strongly. Plane-wave PAW DFT, with no zero-point terms. Learned potentials proposed the structures, r²SCAN+rVV10 converged them, and any other method is a single point on those. RPBE has no dispersion term, so can put a state that dispersion binds, as it does a large adsorbed molecule, far too high. This sort of step hasn't been checked against measurements on surfaces. With two or more ligands on the atom, one search alone can miss a far lower form. "], "members": [{"member": "1", "note": "[surface] + pyridine → [vacancy] + HfF₄(py). It starts from a rebuilt surface, 1.19 eV below the prepared one in r²SCAN+rVV10, in which the Hf atom has already come out onto the surface, 6.3 Å from its site, and has 6 F as neighbours. An O and an F have also traded sites 8 Å from that atom, which gives 0.2 eV of that gain. The whole face can rebuild to a lower form. Its own record lists a doubt.", "r²SCAN+rVV10": 1.58, "HSE06-D3(BJ)": 1.47, "rev-vdW-DF2": 1.13, "RPBE": 0.33, "ωB97M-V": 1.68}, {"member": "2", "note": "[surface] + 2 pyridine → [vacancy] + HfF₄(py)₂. It starts from a rebuilt surface, 1.19 eV below the prepared one in r²SCAN+rVV10, in which the Hf atom has already come out onto the surface, 6.3 Å from its site, and has 6 F as neighbours. An O and an F have also traded sites 8 Å from that atom, which gives 0.2 eV of that gain. The whole face can rebuild to a lower form. Its own record lists a doubt.", "r²SCAN+rVV10": 0.5, "HSE06-D3(BJ)": 0.47, "rev-vdW-DF2": 0.18, "RPBE": -0.15, "ωB97M-V": 0.58}], "agreement": {"margin": 0.03, "all methods but RPBE": {"on_each_member's_sign": {"agree": 2, "disagree": 0}, "on_each_pair's_order": {"agree": 1, "disagree": 0}}, "all methods": {"on_each_member's_sign": {"agree": 1, "disagree": 1}, "on_each_pair's_order": {"agree": 1, "disagree": 0}}, "HSE06-D3(BJ) against r²SCAN+rVV10": {"on_each_member's_sign": {"agree": 2, "disagree": 0}, "on_each_pair's_order": {"agree": 1, "disagree": 0}, "mean_difference": -0.07, "mean_absolute_difference_as_percent_of_the_mean_size": 6.7, "mean_absolute_difference_in_changes_between_members_as_percent_of_their_mean_size": 7.4}, "rev-vdW-DF2 against r²SCAN+rVV10": {"on_each_member's_sign": {"agree": 2, "disagree": 0}, "on_each_pair's_order": {"agree": 1, "disagree": 0}, "mean_difference": -0.385, "mean_absolute_difference_as_percent_of_the_mean_size": 37.0, "mean_absolute_difference_in_changes_between_members_as_percent_of_their_mean_size": 12.0}, "ωB97M-V against r²SCAN+rVV10": {"on_each_member's_sign": {"agree": 2, "disagree": 0}, "on_each_pair's_order": {"agree": 1, "disagree": 0}, "mean_difference": 0.09, "mean_absolute_difference_as_percent_of_the_mean_size": 8.7, "mean_absolute_difference_in_changes_between_members_as_percent_of_their_mean_size": 1.9}, "RPBE against r²SCAN+rVV10": {"on_each_member's_sign": {"agree": 1, "disagree": 1}, "on_each_pair's_order": {"agree": 1, "disagree": 0}, "mean_difference": -0.95, "mean_absolute_difference_as_percent_of_the_mean_size": 91.3, "mean_absolute_difference_in_changes_between_members_as_percent_of_their_mean_size": 55.6}}}]}